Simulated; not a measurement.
{"subject": "Segregation of Cl to the (10-11)[1-210] symmetric tilt boundary of Ru (hcp)", "series": ["Guests at the (10-11)[1-210] symmetric tilt boundary of Ru (hcp), in which the guest changes", "Cl at the grain boundaries of Ru (hcp), in which the boundary changes", "Cl at the (10-11)[1-210] symmetric tilt boundary of hcp metals, in which the host changes"], "method": "Plane-wave PAW r²SCAN, at a cutoff of 450 eV, with no spin–orbit coupling, zero-point energy or entropy. The periodic cell has 140 sites and one guest for every 0.66 nm² of the boundary, 8.3 Å from its images. Its size is fixed, and its second boundary, whose atoms are held, is 14.4 Å away. The learned potential PET-MAD proposed forms at the boundary from 47 starts. r²SCAN relaxed 5 of those forms, mostly the likeliest to be lowest. The perfect crystal, in a cell of 96 sites, was searched likewise. The starts had the guest both on sites and in holes, and an atom that it replaces goes to the perfect crystal. A guest beside a vacancy wasn't tried, and a large one may lie lower there. Relaxations ran to 0.015 eV/Å, looser than the program's default, on 6 k-points with a Gaussian smearing of 0.25 eV. Each energy is a single point on 29 k-points, at a smearing of 0.15 eV, with a search for lower electronic states, extrapolated to no smearing. In those the program solves a few k-points and interpolates to the rest, which isn't its default, and the search's trials take a coarser mesh. The other cells' meshes are about as dense. The other methods are such single points on r²SCAN's lowest structures, scaled to their own volume of Ru: PBEsol (390 eV, lengths × 0.9954) and RPBE (390 eV, lengths × 1.0116). Neighbours are an element's atoms up to 1.25 times as far as its nearest. A segregation energy is a form's energy less that of the guest's lowest form in the perfect crystal, so a negative one means that the boundary binds it. Whether the guest would dissolve or precipitate isn't tested.", "known_errors": "In our tests on 14 cases in metals, twice the area moved the lowest segregation energy by 0.04 eV on average (6% of the mean size, and at most 0.20 eV), and the change in the work of separation by 0.05 eV on average (5% of the mean size, and at most 0.39 eV). Harder searches on other potentials found a form over 0.05 eV lower, in the bulk or at the boundary, in none of 40 random cases, and on the faces in 1 of 40.", "lab_check": "This sort missed its lab check, of segregation energies in metals. Differences between guests' enthalpies in one metal were off by 0.43 eV, or 139% of their measured size. The median of three of our higher-energy boundaries stood for a polycrystal. Ours is the lowest site's energy at 0 K, while a measurement is made hot, and averages over many sites.", "clean_boundary": {"method": "r²SCAN", "crystal": "hcp", "disorientation_deg": 57.59, "energy_J_m2": 0.591, "excess_volume_A": 0.06, "work_of_separation_J_m2": 5.73, "roomiest_hole_radius_A": 1.89, "roomiest_hole_radius_in_the_bulk_A": 1.89, "repeat_in_coincidence_cells": 1, "found_by": "A search of 1,969 trials on interatomic potentials, ranked by the learned PET-MAD, varied the grains' slide, the boundary's number of atoms and its repeat, at the crystal's composition. r²SCAN relaxed the lowest candidates, and this is the lowest of those that ended soundly, or the simplest that ties with it."}, "in_the_perfect_crystal": [{"form": "in place of Ru", "r²SCAN": {"site_without_the_guest": {"neighbours": "12 Ru at a mean 2.67 Å", "Voronoi_volume_A3": 13.5}, "guest_off_that_site_A": 0.53, "guest_to_neighbours_A": {"Ru": [2.31, 2.31, 2.31, 2.82, 2.82, 2.82, 2.82, 2.83, 2.83]}, "guest_Voronoi_volume_A3": 14.2, "largest_move_of_the_host_A": 0.08, "guest_Bader_charge_e": -0.48}}], "at_the_boundary": [{"form": "in place of Ru, on the plane (the tightest site)", "such_places_per_nm2": 7.6, "r²SCAN": {"site_without_the_guest": {"neighbours": "11 Ru at a mean 2.61 Å", "Voronoi_volume_A3": 13.0}, "guest_off_that_site_A": 0.47, "guest_to_neighbours_A": {"Ru": [2.31, 2.31, 2.38, 2.38, 2.8, 2.8]}, "guest_Voronoi_volume_A3": 13.6, "largest_move_of_the_host_A": 0.1, "guest_Bader_charge_e": -0.52, "segregation_energy_eV": -0.69}}, {"form": "in place of Ru, 1.9 Å from the plane", "such_places_per_nm2": 15.21, "r²SCAN": {"site_without_the_guest": {"neighbours": "12 Ru at a mean 2.69 Å", "Voronoi_volume_A3": 13.7}, "guest_off_that_site_A": 0.6, "guest_to_neighbours_A": {"Ru": [2.34, 2.36, 2.39, 2.49, 2.63, 2.85, 2.91]}, "guest_Voronoi_volume_A3": 14.4, "largest_move_of_the_host_A": 0.19, "guest_Bader_charge_e": -0.51, "segregation_energy_eV": -0.65}}, {"form": "in place of Ru, 1.4 Å from the plane", "such_places_per_nm2": 15.21, "r²SCAN": {"site_without_the_guest": {"neighbours": "12 Ru at a mean 2.68 Å", "Voronoi_volume_A3": 13.6}, "guest_off_that_site_A": 0.68, "guest_to_neighbours_A": {"Ru": [2.34, 2.34, 2.34, 2.59, 2.59, 2.85, 2.86]}, "guest_Voronoi_volume_A3": 14.3, "largest_move_of_the_host_A": 0.17, "guest_Bader_charge_e": -0.51, "segregation_energy_eV": -0.28}}, {"form": "in place of Ru, on the plane (the roomiest site)", "such_places_per_nm2": 7.6, "r²SCAN": {"site_without_the_guest": {"neighbours": "13 Ru at a mean 2.75 Å", "Voronoi_volume_A3": 14.1}, "guest_off_that_site_A": 0.59, "guest_to_neighbours_A": {"Ru": [2.33, 2.33, 2.35, 2.82, 2.82, 2.84, 2.85]}, "guest_Voronoi_volume_A3": 14.8, "largest_move_of_the_host_A": 0.11, "guest_Bader_charge_e": -0.48, "segregation_energy_eV": -0.16}}, {"form": "interstitial, 1.4 Å from the plane", "such_places_per_nm2": 15.21, "r²SCAN": {"nearest_site_of_the_clean_cell_A": 1.42, "guest_to_neighbours_A": {"Ru": [2.08, 2.17, 2.17, 2.2, 2.2]}, "guest_Voronoi_volume_A3": 10.9, "largest_move_of_the_host_A": 0.67, "guest_Bader_charge_e": -0.6, "segregation_energy_eV": 0.98}}], "lowest_form": {"segregation_energy_eV": {"r²SCAN": -0.69, "PBEsol": -0.71, "RPBE": -0.61}, "agreement": "The methods agree on the sign. In r²SCAN, PBEsol and RPBE the boundary binds the guest. They span 0.10 eV, or 14% of the largest."}, "cohesion": {"method": "The cell is parted at the weakest cut that was found for the clean boundary (others may be as weak) by 13 Å of vacuum, with a dipole correction, and relaxed. The change in the work of separation is the guest's energy on the faces less that in its lowest form at the boundary (Rice and Wang's measure), so a positive one strengthens it and a negative one embrittles it. This is ideal brittle parting, with no plasticity, and it matters only as far as the guest gathers there. r²SCAN relaxed 7 of the potential's forms on the faces.", "lab_check": "This sort passed its lab check, of the sign of a guest's effect on cohesion in metals. Most of those measurements are loose, and the size of the change is unchecked.", "with_the_guest_in_its_lowest_form_on_or_just_under_either_face": {"form": "added, 1.8 Å beyond the outermost plane of a face", "r²SCAN": {"guest_to_neighbours_A": {"Ru": [2.43, 2.46, 2.46]}, "largest_move_of_the_host_A": 0.06, "guest_Bader_charge_e": -0.49, "change_in_work_function_eV": -0.07, "segregation_energy_eV": -6.55}, "change_in_work_of_separation_eV_per_guest": {"r²SCAN": -5.86, "PBEsol": -5.6, "RPBE": -5.6}, "at_this_coverage": {"r²SCAN": {"J_m2": -1.43, "percent_of_the_clean_work": -24.9}}, "agreement": "The methods agree on the sign. In r²SCAN, PBEsol and RPBE it lowers the work of separation of the boundary. They span 0.26 eV, or 4% of the largest."}, "with_the_guest_left_where_that_cut_finds_it": {"form": "1.6 Å beyond the outermost plane of a face, with one Ru site left empty 2.1 Å away", "r²SCAN": {"site_without_the_guest": {"neighbours": "8 Ru at a mean 2.63 Å"}, "guest_off_that_site_A": 2.12, "guest_to_neighbours_A": {"Ru": [2.4, 2.4]}, "largest_move_of_the_host_A": 0.07, "guest_Bader_charge_e": -0.51, "change_in_work_function_eV": -0.03, "segregation_energy_eV": -5.43}, "change_in_work_of_separation_eV_per_guest": {"r²SCAN": -4.74, "PBEsol": -4.31, "RPBE": -4.6}, "at_this_coverage": {"r²SCAN": {"J_m2": -1.16, "percent_of_the_clean_work": -20.2}}, "agreement": "The methods agree on the sign. In r²SCAN, PBEsol and RPBE it lowers the work of this parting, which isn't the easiest. They span 0.43 eV, or 9% of the largest."}}, "structure": {"about": "The lowest form at the boundary, relaxed in r²SCAN, in Å, from the guest outwards. The boundary is normal to z.", "cell": [[6.76, -4.863, 0.0], [6.76, 4.863, 0.0], [0.0, 0.0, 28.861]], "atoms": "Cl 0.00 0.00 0.00; Ru -1.43 1.81 0.00; Ru 1.44 1.81 0.00; Ru 0.00 0.60 2.30; Ru 0.00 0.60 -2.30; Ru -2.75 -0.49 0.00; Ru 2.75 -0.49 0.00; Ru -1.38 -1.70 1.92; Ru 1.39 -1.70 1.92; Ru -1.38 -1.70 -1.92; Ru 1.39 -1.70 -1.92; Ru 0.00 -3.12 0.00; Ru -2.70 0.60 2.28; Ru -2.70 0.60 -2.28; Ru 2.70 0.60 2.28; Ru 2.70 0.60 -2.28; Ru 0.00 3.21 1.89; Ru 0.00 3.21 -1.89; Ru -4.08 1.78 0.00; Ru 4.08 1.78 0.00; Ru -1.35 -0.51 4.30; Ru 1.35 -0.51 4.30; Ru -1.35 -0.51 -4.30; Ru 1.35 -0.51 -4.30; Ru -1.35 2.11 3.98; Ru -1.35 2.10 -3.98; Ru 1.36 2.11 3.98; Ru 1.36 2.10 -3.98; Ru -4.06 -1.67 1.91; Ru -4.06 -1.67 -1.91; Ru 4.07 -1.67 1.91; Ru 4.07 -1.67 -1.91; Ru 0.00 -2.76 3.97; Ru 0.00 -2.76 -3.98; Ru -5.39 -0.48 0.00; Ru 5.39 -0.48 0.00; Ru -2.69 -2.75 3.96; Ru 2.69 -2.75 3.96; Ru -2.69 -2.75 -3.96; Ru 2.69 -2.75 -3.96; Ru -5.41 0.61 2.27; Ru -5.41 0.61 -2.28; Ru 5.41 0.61 2.27; Ru 5.41 0.61 -2.28; Ru -4.05 -0.51 4.31; Ru -4.05 -0.51 -4.31; Ru 4.06 -0.51 4.31; Ru 4.06 -0.51 -4.31; Ru 0.00 0.98 6.02; Ru 0.00 0.98 -6.02; Ru 0.00 4.35 4.30; Ru 0.00 4.35 -4.30; Ru 0.00 -1.64 6.37; Ru 0.00 -1.64 -6.37; Ru -2.70 0.98 6.02; Ru 2.71 0.98 6.02; Ru -2.70 0.98 -6.02; Ru 2.71 0.98 -6.02; Ru -2.70 -1.65 6.36; Ru 2.71 -1.65 6.36; Ru -2.70 -1.65 -6.36; Ru 2.71 -1.65 -6.36; Ru -1.35 3.22 6.37; Ru 1.36 3.22 6.37; Ru -1.35 3.22 -6.37; Ru 1.36 3.22 -6.37; Ru -1.35 -3.89 6.02; Ru 1.35 -3.89 6.02; Ru -1.35 -3.89 -6.03; Ru 1.35 -3.89 -6.03; Ru -1.35 -0.15 8.07; Ru 1.36 -0.15 8.07; Ru -1.35 -0.15 -8.07; Ru 1.36 -0.15 -8.07; Ru 0.00 2.09 8.42; Ru 0.00 2.09 -8.42; Ru -1.35 -2.77 8.42; Ru 1.36 -2.77 8.42; Ru -1.35 -2.77 -8.42; Ru 1.36 -2.77 -8.42; Ru -4.05 -0.15 8.07; Ru 4.06 -0.15 8.07; Ru -4.05 -0.15 -8.07; Ru 4.06 -0.15 -8.07; Ru -2.70 2.09 8.41; Ru 2.71 2.09 8.41; Ru -2.70 2.09 -8.42; Ru 2.71 2.09 -8.42; Ru 0.00 4.72 8.07; Ru 0.00 4.72 -8.07; Ru 0.00 -1.28 10.13; Ru 0.00 -1.28 -10.13; Ru -2.70 -1.28 10.13; Ru 2.71 -1.28 10.13; Ru -2.70 -1.28 -10.14; Ru 2.71 -1.28 -10.14; Ru -1.35 0.96 10.46; Ru 1.36 0.96 10.46; Ru -1.35 0.96 -10.46; Ru 1.36 0.96 -10.46; Ru -1.35 3.58 10.13; Ru 1.36 3.58 10.13; Ru -1.35 3.58 -10.14; Ru 1.36 3.58 -10.14; Ru 0.00 -3.90 10.45; Ru 0.00 -3.90 -10.46; Ru -4.05 0.96 10.45; Ru -4.05 0.96 -10.46; Ru 4.06 0.96 10.45; Ru 4.06 0.96 -10.46; Ru 0.00 2.45 12.15; Ru 0.00 2.45 -12.15; Ru -1.35 -2.41 12.15; Ru 1.36 -2.41 12.15; Ru -1.35 -2.41 -12.16; Ru 1.36 -2.41 -12.16; Ru 0.01 -0.13 12.54; Ru 0.01 -0.13 -12.55; Ru -2.70 2.45 12.15; Ru 2.71 2.45 12.15; Ru -2.70 2.45 -12.16; Ru 2.71 2.45 -12.16; Ru -2.70 -0.13 12.54; Ru 2.71 -0.13 12.54; Ru -2.70 -0.13 -12.55; Ru 2.71 -0.13 -12.55; Ru -5.40 -0.13 12.54; Ru -5.40 -0.13 -12.55; Ru 5.41 -0.13 12.54; Ru 5.41 -0.13 -12.55; Ru -1.35 1.30 14.43; Ru 1.36 1.30 14.43; Ru -1.35 -1.32 14.43; Ru 1.36 -1.32 14.43; Ru 0.01 3.54 14.43; Ru 0.01 -3.56 14.43; Ru -4.05 1.30 14.43; Ru -4.05 -1.32 14.43; Ru 4.06 1.30 14.43; Ru 4.06 -1.32 14.43"}, "run_times": ["relaxations with the learned potential PET-MAD, which propose the guest's sites, 3 runs (96 to 140 atoms): 72 to 283 s each on 16 vCPUs (AMD EPYC).", "r²SCAN relaxation, 12 runs (96 to 141 atoms): 79 to 1,057 s each on 8 vCPUs (AMD EPYC).", "r²SCAN single point, with a search for lower electronic states, in the DFT code, 2 runs (96 atoms): 659 to 835 s each on 8 vCPUs (AMD EPYC).", "PBEsol stresses of the perfect crystal, for its lattice, in the DFT code (2 atoms): 13 s on 16 vCPUs (AMD EPYC).", "PBEsol single point, with a search for lower electronic states, in the DFT code, 2 runs (96 atoms): 377 to 493 s each on 8 vCPUs (AMD EPYC).", "RPBE stresses of the perfect crystal, for its lattice, in the DFT code (2 atoms): 13 s on 16 vCPUs (AMD EPYC).", "RPBE single point, with a search for lower electronic states, in the DFT code, 2 runs (96 atoms): 423 to 478 s each on 8 vCPUs (AMD EPYC).", "r²SCAN single point, with a search for lower electronic states, in the DFT code, 2 runs (140 to 141 atoms): 46 to 85 s each on one H100.", "r²SCAN single point, with a search for lower electronic states, in the DFT code, 7 runs (140 to 141 atoms): 44 to 95 s each on one H200.", "PBEsol single point, with a search for lower electronic states, in the DFT code, 3 runs (140 to 141 atoms): 28 to 44 s each on one H200.", "PBEsol single point, with a search for lower electronic states, in the DFT code, 2 runs (140 atoms): 28 to 35 s each on one H100.", "RPBE single point, with a search for lower electronic states, in the DFT code, 3 runs (140 to 141 atoms): 26 to 45 s each on one H200.", "RPBE single point, with a search for lower electronic states, in the DFT code, 2 runs (140 atoms): 28 to 37 s each on one H100.", "r²SCAN relaxation (140 atoms): 17 s on one H100.", "r²SCAN relaxation, 4 runs (140 to 141 atoms): 294 to 679 s each on 16 vCPUs (AMD EPYC).", "r²SCAN relaxation, 4 runs (140 to 141 atoms): 15 to 18 s each on one H200."]}